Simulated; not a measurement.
{"series": "Adsorption of the compounds MH4 on Si(111), with one CH₃ on each top Si atom", "what_changes": "the central atom M", "about": "These values are gathered from the members' own records, and the series may have further members that aren't given here. A pair of members is compared in the methods that have both. The methods disagree on it if two put it in opposite orders, each by more than any stated margin, and it's otherwise too close to tell if one is within that margin. Signs are counted likewise. A percentage is null where the mean size is within the margin. Agreement between methods doesn't show that they're right.", "quantities": [{"quantity": "adsorption energy, in eV", "methods_and_checks": ["Plane-wave PAW DFT, with one adsorbate in a periodic slab's cell. A learned potential proposed the poses, r²SCAN+rVV10 relaxed the best, and the other functionals took its lowest structure, which they relaxed again on metals and left as it was elsewhere, so another form may be lower in them. Each value is for the lowest structure found in which the adsorbate stays whole, counted from the clean slab and the free adsorbate, and is negative for binding. A member that reacted in every start, or in effect in its lowest structure, is missing. Reactions weren't searched for and no barrier was calculated, so a member with no remark on a lower product may be only metastable too. Members can also differ in their cell, as each one's coverage shows, and unlike surfaces in their slab's thickness and in how fully they're ended."], "members": [{"member": "CH4", "note": "0.9 per nm²; no bond to the surface; its class is unchecked against measurements", "r²SCAN+rVV10": -0.1, "rev-vdW-DF2": -0.1, "RPBE-D3": -0.11, "HSE06-D3": -0.11, "ωB97M-V": -0.11}, {"member": "SiH4", "note": "0.9 per nm²; no bond to the surface; its class is unchecked against measurements", "r²SCAN+rVV10": -0.15, "rev-vdW-DF2": -0.14, "RPBE-D3": -0.15, "HSE06-D3": -0.18, "ωB97M-V": -0.17}, {"member": "GeH4", "note": "0.9 per nm²; no bond to the surface; its class is unchecked against measurements", "r²SCAN+rVV10": -0.15, "rev-vdW-DF2": -0.14, "RPBE-D3": -0.15, "HSE06-D3": -0.19, "ωB97M-V": -0.18}], "agreement": {"margin": 0.05, "all methods": {"on_each_member's_sign": {"agree": 3, "disagree": 0}, "on_each_pair's_order": {"agree": 0, "disagree": 0, "too_close_to_tell": 3}}, "rev-vdW-DF2 against r²SCAN+rVV10": {"on_each_member's_sign": {"agree": 3, "disagree": 0}, "on_each_pair's_order": {"agree": 0, "disagree": 0, "too_close_to_tell": 3}, "mean_difference": 0.00667, "mean_absolute_difference_as_percent_of_the_mean_size": 5.0, "mean_absolute_difference_in_changes_between_members_as_percent_of_their_mean_size": null}, "RPBE-D3 against r²SCAN+rVV10": {"on_each_member's_sign": {"agree": 3, "disagree": 0}, "on_each_pair's_order": {"agree": 0, "disagree": 0, "too_close_to_tell": 3}, "mean_difference": -0.00333, "mean_absolute_difference_as_percent_of_the_mean_size": 2.5, "mean_absolute_difference_in_changes_between_members_as_percent_of_their_mean_size": null}, "HSE06-D3 against r²SCAN+rVV10": {"on_each_member's_sign": {"agree": 3, "disagree": 0}, "on_each_pair's_order": {"agree": 0, "disagree": 0, "too_close_to_tell": 3}, "mean_difference": -0.0267, "mean_absolute_difference_as_percent_of_the_mean_size": 20.0, "mean_absolute_difference_in_changes_between_members_as_percent_of_their_mean_size": null}, "ωB97M-V against r²SCAN+rVV10": {"on_each_member's_sign": {"agree": 3, "disagree": 0}, "on_each_pair's_order": {"agree": 0, "disagree": 0, "too_close_to_tell": 3}, "mean_difference": -0.02, "mean_absolute_difference_as_percent_of_the_mean_size": 15.0, "mean_absolute_difference_in_changes_between_members_as_percent_of_their_mean_size": null}}}]}